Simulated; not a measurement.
{"reaction": "Mo(CH3)3Cl + Al(CH3)3 → Mo(CH3)4 + Al(CH3)2Cl", "what": "Exchange of ligands in the gas: Cl on Mo changes places with CH3 on the Al of Al(CH3)3.", "about": "One reaction of two uncharged molecules in the gas. The first is a precursor for atomic layer or chemical vapour deposition, a fragment of one or the product of its earlier exchanges, and the other a co-reactant, etchant, by-product or radical that it may meet. Such reactions run where doses overlap, and are only analogues of those on a surface. The reaction was listed by rule, so the same pair may react faster in another way, and its molecules may never have been made. Each is taken as a monomer, though some, such as BH3 and many of Al's, dimerise. Formulas show which atoms are joined, and no multiple bonds.", "method": {"program": "PySCF 2.15.1, in Gaussian basis sets with density fitting. Elements beyond Kr have scalar-relativistic core potentials, and lighter ones no relativity.", "search": "The learned potential OrbMol-v2 searched each molecule's shapes, conformers and spins. It sought the path from random guesses with the bonds half made, and by drawing the free molecules together, and followed each saddle down on both sides. Isomers of one complex are taken to interconvert freely.", "structures": "The lowest few forms of each molecule and the lowest path's saddles were relaxed in ωB97X-D3(BJ), in def2-TZVP with def2-SVP on C and H. So were that path's intermediates, and the reactants' complex and the deepest one where the potential binds them by over 34 kJ/mol, in one whole spin. That functional also gave the harmonic vibrations (by finite differences), the dipoles, the Mayer bond orders and the Hirshfeld charges, whose free atoms are spherical, spin-restricted Hartree–Fock ones. A structure that is marked as repeated is ωB97X-V's instead, as are its vibrations.", "energies": "Single points on those structures in def2-TZVPD, with no counterpoise correction. ωB97M-V is the main method, and each molecule has the spin that is lowest in it. Open shells are unrestricted, and so is a singlet saddle, pair's complex or molecule with a partly filled d shell, where ωB97X-D3(BJ) finds that lower. Those states were tested for stability only in that functional, from which the others start. The d⁰ molecules of Cr, Ru and Os were tested too, unless a doubt says otherwise, but are taken as open shells only where all four functionals prefer that by 8 kJ/mol or more, since exact exchange favours it. Other singlet molecules are restricted and untested. r²SCAN has no exact exchange, and usually puts barriers too low. Spin–orbit coupling is left out, but for the levels of free O, OH and halogen atoms, which are from separate first-order PBE0 runs in our DFT code.", "CCSD(T)": "On restricted Hartree–Fock orbitals with a frozen core, in def2-TZVPP, plus MP2's change on going to def2-QZVPP. It isn't extrapolated to a complete basis. Transition metals' outer s and p shells, and the d shells of Ga to Br and In to I, are correlated in these valence bases with no counterpoise correction, which overbinds their saddles and complexes (by up to 26 kJ/mol, or 39%, in a few tests in MP2).", "thermal_terms": "Ideal gases at 1 bar, of rigid rotors with unscaled harmonic vibrations, each in one conformer. The entropy of modes under about 100 cm⁻¹ is damped by Grimme's formula. All the methods share these terms.", "rates": "Transition-state theory from the free reactants over each saddle, with Eckart's tunnelling. That is in series with their meeting, as hard spheres 5 Å across, and with the products' parting, by detailed balance with such a meeting (or for a single product, with its falling apart at kT/h). They're forward rates, in the limit of high pressure, with any complex in a steady state. An error of 10 kJ/mol changes one eightfold at 300 °C. The shared entropies' error can be tenfold too, and isn't in the spread."}, "known_errors": ["Against measurements on small molecules, ωB97M-V missed three of our five marks. Its reaction enthalpies are off by 7 kJ/mol on average (8%) in 27 cases with no transition metal, which passed, and by 20 (24%) in 14 with one, which missed. Its 16 rates of abstraction are off threefold on average, which passed. Its 12 other rates are off twentyfold, and their changes between like cases by 106%, which missed. The worst are its only two of transition metals: Ti(NMe2)4 with NH3 is ten million times too slow, for no known reason, and Fe(CO)4 with H2, which changes spin, 20,000 times too fast. Its 20 activation energies are off by 7 kJ/mol (42%), which missed. In that order CCSD(T), which lacks that Ti case, is off by 6%, 16%, elevenfold, eightfold and 21%. Four more cases have no calculated rate. Nearly all the rates are of silanes and germanes, and none is of Mo, W, Ru, Rh or Ir, nor of an exchange between centres, a silylation, an addition to an oxo or a transfer of O.", "In 47 random cases with a rate, most of them small, a separate search from other random starts gave one over ten times higher in 1 (2%), by 300,000 times, and over ten times lower in 2.", "DFT refines only the potential's lowest saddle for a stage, unless that fails. "], "molecules": {"Mo(CH3)3Cl": {"spin": "triplet", "other_spins_over_it_kJ_mol": {"singlet, as one determinant that mixes spins (⟨S²⟩ is 1.00 in ωB97M-V), so the pure spin's gap can be twice this": {"ωB97M-V": 40.7, "PW6B95-D3(BJ)": 39.1, "PBE0-D3(BJ)": 42.7, "r²SCAN-D4": 51.0}}, "reacting_bonds": ["Mo–Cl 2.26 Å, order 0.99"], "charges_e": ["Mo +0.65"], "dipole_D": 2.43, "symmetry_number": 3}, "Al(CH3)3": {"spin": "singlet", "reacting_bonds": ["Al–C 1.96 Å, order 1.05"], "dipole_D": 0.01, "symmetry_number": 6}, "Mo(CH3)4": {"spin": "triplet", "other_spins_over_it_kJ_mol": {"singlet, as one determinant that mixes spins (⟨S²⟩ is 1.00 in ωB97M-V), so the pure spin's gap can be twice this": {"ωB97M-V": 41.8, "PW6B95-D3(BJ)": 40.5, "PBE0-D3(BJ)": 44.4, "r²SCAN-D4": 53.4}}, "reacting_bonds": ["Mo–C 2.09 Å, order 1.04"], "charges_e": ["Mo +0.67"], "dipole_D": 0.0, "symmetry_number": 12}, "Al(CH3)2Cl": {"spin": "singlet", "reacting_bonds": ["Al–Cl 2.11 Å, order 1.14"], "charges_e": ["Al +0.58"], "dipole_D": 2.18, "symmetry_number": 2}}, "reaction_enthalpy_at_298_K_kJ_mol": {"ωB97M-V": -14.6, "PW6B95-D3(BJ)": -13.2, "PBE0-D3(BJ)": -15.2, "r²SCAN-D4": -16.9, "CCSD(T)": -15.5, "range": "3.7 kJ/mol, 25% of their mean size", "signs": "agree"}, "of_which_zero_point_kJ_mol": -0.6, "reaction_entropy_at_298_K_J_mol_K": -4.7, "ωB97M-V_reaction_free_energy_at_1_bar_kJ_mol": {"100 °C": -13.1, "200 °C": -13.2, "300 °C": -13.3, "400 °C": -13.5}, "paths": [{"whole_spin": "triplet", "tries": 216, "path": "The lowest that one search found. A lower one may exist.", "another_search": "Those tries were in two searches, and the other's path is 1.7 powers of ten slower at 300 °C in ωB97M-V.", "stages": [{"repeated": "So it was repeated in ωB97X-V, which gave any structure and vibrations here. ", "saddle_between": "the reactants' complex and the products' complex, by descents in DFT", "imaginary_mode_cm-1": "218i", "enthalpy_over_the_free_reactants_at_298_K_kJ_mol": {"ωB97M-V": -30.1, "PW6B95-D3(BJ)": -30.9, "PBE0-D3(BJ)": -24.9, "r²SCAN-D4": -21.4, "range": "9.5 kJ/mol, 35% of their mean size", "signs": "agree"}, "of_which_zero_point_kJ_mol": 6.9, "entropy_at_298_K_J_mol_K": -198.4, "parting": ["Mo–Cl 2.59 Å, order 0.51", "Al–C 2.04 Å, order 0.76"], "forming": ["Mo–C 2.56 Å, order 0.35", "Al–Cl 2.28 Å, order 0.63"], "other_bonds_between_the_two": ["Mo–Al 2.80 Å, order 0.14", "Mo–C 2.79 Å, order 0.17"], "charge_on_the_first_reactants_atoms_e": 0.06, "spin_on_them": 1.9, "structure_Å": "Mo 0.00 0.00 0.00; C -0.58 0.62 -1.91; H -0.44 -0.33 -2.47; H -1.63 0.93 -2.02; H 0.08 1.37 -2.38; C -0.20 -2.07 0.23; H -1.16 -2.40 0.66; H 0.63 -2.51 0.81; H -0.12 -2.47 -0.81; C 2.07 -0.12 -0.41; H 2.22 -0.83 -1.24; H 2.62 -0.50 0.47; H 2.52 0.85 -0.71; Cl 0.16 0.15 2.58; Al -1.42 1.59 1.80; C -0.11 2.50 0.53; H -0.73 3.16 -0.11; H 0.36 3.12 1.31; H 0.75 2.20 -0.09; C -2.64 0.35 0.82; H -3.39 1.00 0.32; H -3.17 -0.25 1.58; H -2.35 -0.38 0.03; C -2.18 2.79 3.14; H -2.81 2.25 3.87; H -1.39 3.31 3.71; H -2.82 3.57 2.67"}], "lowest_complexes_found": [{"what": "the products' complex", "enthalpy_over_the_free_reactants_at_298_K_kJ_mol": {"ωB97M-V": -50.1, "PW6B95-D3(BJ)": -53.8, "PBE0-D3(BJ)": -49.2, "r²SCAN-D4": -45.5, "range": "8.3 kJ/mol, 17% of their mean size", "signs": "agree"}, "entropy_at_298_K_J_mol_K": -191.7, "parting": ["Mo–Cl 2.66 Å, order 0.40", "Al–C 2.17 Å, order 0.48"], "forming": ["Mo–C 2.24 Å, order 0.70", "Al–Cl 2.21 Å, order 0.76"], "other_bonds_between_the_two": ["Mo–Al 2.77 Å, order 0.17"], "charge_on_the_first_reactants_atoms_e": -0.01, "spin_on_them": 1.91}, {"what": "the reactants' complex", "enthalpy_over_the_free_reactants_at_298_K_kJ_mol": {"ωB97M-V": -43.1, "PW6B95-D3(BJ)": -43.8, "PBE0-D3(BJ)": -41.4, "r²SCAN-D4": -37.6, "range": "6.2 kJ/mol, 15% of their mean size", "signs": "agree"}, "entropy_at_298_K_J_mol_K": -183.5, "parting": ["Mo–Cl 2.36 Å, order 0.72", "Al–C 2.02 Å, order 0.81"], "forming": ["Mo–C 2.61 Å, order 0.27", "Al–Cl 2.37 Å, order 0.44"], "charge_on_the_first_reactants_atoms_e": 0.16, "spin_on_them": 1.9}]}], "rates": {"°C": [100, 200, 300, 400], "log10_rate_constant_cm3_per_molecule_and_s": {"ωB97M-V": [-12.5, -13.1, -13.4, -13.6], "PW6B95-D3(BJ)": [-12.4, -13.0, -13.3, -13.5], "PBE0-D3(BJ)": [-13.2, -13.7, -13.9, -14.0], "r²SCAN-D4": [-13.7, -14.0, -14.2, -14.3], "range": [1.3, 1.0, 0.9, 0.8]}, "ωB97M-V_log10_chance_per_collision": [-3.0, -3.6, -4.0, -4.2], "ωB97M-V_limited_at_300_°C_by": "a saddle", "ωB97M-V_tunnelling_factor_at_the_highest_saddle": [1.0, 1.0, 1.0, 1.0]}, "doubts": ["Some of these results are doubtful; see the notes after them."], "notes_on_the_results": {"doubts": ["Its highest saddle lies below the free reactants in electronic energy, where transition-state theory overstates the rate."]}, "run_times": ["search over shapes, conformers and spins, with the learned potential OrbMol-v2, 4 runs (10 to 17 atoms): 26 to 50 s each on 4 vCPUs (AMD EPYC, Intel Xeon).", "ωB97X-D3(BJ) relaxations and vibrations, and single points in four functionals, in PySCF, 2 runs (14 to 17 atoms): 871 to 970 s each on 8 vCPUs (AMD EPYC, Intel Xeon).", "ωB97X-D3(BJ) relaxations and vibrations, and single points in four functionals, in PySCF, 2 runs (10 to 13 atoms): 141 to 320 s each on 4 vCPUs (AMD EPYC).", "search for a reaction's path, with the learned potential OrbMol-v2, 2 runs (27 atoms): 1,757 to 2,091 s each on 16 vCPUs (AMD EPYC).", "ωB97X-D3(BJ) saddle search and vibrations, and single points in four functionals, in PySCF, 2 runs (27 atoms): 12,691 to 35,472 s each on 8 vCPUs (AMD EPYC, Intel Xeon).", "ωB97X-D3(BJ) relaxation of a complex, its vibrations, and single points in four functionals, in PySCF, 5 runs (27 atoms): 4,922 to 8,476 s each on 8 vCPUs (AMD EPYC).", "ωB97X-D3(BJ) single points along a path, and a saddle search from its top, in PySCF (27 atoms): 15,143 s on 8 vCPUs (AMD EPYC).", "ωB97X-V single points along a path, and a saddle search from its top, in PySCF (27 atoms): 16,608 s on 32 vCPUs (Intel Xeon).", "CCSD(T) in a triple-zeta basis, and MP2 in that and a quadruple-zeta one, in PySCF, 2 runs (14 to 17 atoms): 5,994 to 6,545 s each on 32 vCPUs (AMD EPYC).", "CCSD(T) in a triple-zeta basis, and MP2 in that and a quadruple-zeta one, in PySCF, 2 runs (10 to 13 atoms): 167 to 398 s each on 8 vCPUs (AMD EPYC)."]}